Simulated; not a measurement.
{"material": "P6₃/mmc BN(0001) on P6₃/mmc Na₃P(0001)", "family": "junctions of semiconductors and insulators", "design": {"substrate": "Na3P", "film": "BN", "fit": 1}, "method": "One abrupt interface between two stoichiometric slabs in vacuum, at 0 K, with the film strained to the substrate. Indices are on the axes of each space group's standard setting. Each crystal was relaxed beforehand in r²SCAN+rVV10 in VASP. The learned potential PET-MAD ranked its faces and endings, and with D3 chose the arrangement, and but for magnetic metals and some other magnets set the film's thinning and inner displacements and each slab's far face, which DFT holds as they are. r²SCAN+rVV10 in our DFT code (PAW, 480 eV, dipole correction) relaxed up to 6 Å on each side of the interface, and the same atoms of each slab alone, for up to three pairs of endings. The values are those of the pair with the highest work of separation less the cost of its two cuts, which is the potential's less what the bare slabs gain in DFT. Band edges are those of the unstrained bulk crystals in HSE06, plus any spin–orbit shift from r²SCAN in VASP, lined up by the atoms' potentials in each slab's middle, and followed to the interface along any field there.", "check_against_measurements": {"summary": "The valence offsets were compared with published measurements on 103 pairs, whatever face was measured, and the conduction offsets on 40, many of them derived from measured gaps. They were 0.91 and 0.93 eV off (root mean square). Half of the valence offsets were within 0.38 eV, but 19 missed by over 1 eV, and the worst by 3.9 eV. Sorted afterwards, those with a face that is said to be made neutral by a partly filled plane, or with a warning of a field, did no better than predicting no change, and those with a gap of over 6 eV were about 1.2 eV off. The work and the dipole are unchecked. About a fifth of the library was added after this comparison: most of its magnets, ordered alloys and semimetals, every crystal of over 24 atoms, and those with Pr, Nd or a noble gas.", "properties": {"valence offset": {"bar": "missed, with a mean error in a change of 0.92 eV, against a bar of 0.35 and 1.76 for predicting no change", "least_change_taken_as_resolved": "0.95 eV"}, "conduction offset": {"bar": "missed, with a mean error in a change of 0.70 eV, against a bar of 0.35 and 1.42 for predicting no change", "least_change_taken_as_resolved": "0.95 eV"}}}, "warnings": ["Nothing tests how far the two crystals would react in time, or whether this interface could be grown. Other faces, endings or oxygen contents can give very different values."], "substrate": {"formula": "Na3P", "space_group": "P6_3/mmc", "lattice_lengths_A": [4.899, 4.899, 8.735], "face": "(0001)", "cells_in_the_ending": 1, "outer_planes_before_relaxing": "Na, NaP at 1.5 Å, Na at 2.9 Å", "on_the_relaxed_bare_face": "each element's outermost atom lies at a depth of 0.0 Å for Na and 1.4 Å for P", "hse06_gap_eV": 1.16, "r2scan_rvv10_gap_without_spin_orbit_coupling_eV": 1.0, "spin_orbit_coupling_included": false, "bare_ionisation_energy_eV": 2.99, "bare_electron_affinity_eV": 1.84}, "film": {"formula": "BN", "space_group": "P6_3/mmc", "lattice_lengths_A": [2.502, 2.502, 6.471], "face": "(0001)", "cells_in_the_ending": 1, "outer_planes_before_relaxing": "BN, BN at 3.2 Å", "on_the_relaxed_bare_face": "each element's outermost atom lies at a depth of 0.0 Å for B and 0.0 Å for N", "note": "The lattice lengths are the unstrained crystal's, and the bare levels the strained film's.", "hse06_gap_eV": 5.52, "r2scan_rvv10_gap_without_spin_orbit_coupling_eV": 4.72, "spin_orbit_coupling_included": false, "bare_ionisation_energy_eV": 6.3, "bare_electron_affinity_eV": 0.78}, "fit": "4 cells of BN(0001) on 1 of Na₃P(0001), with [2-1-10] along [11-20], in 20.8 Å² and 72 atoms; the film is strained by −2.1% and −2.1% in the plane and −1.3% along its normal", "values": {"valence_offset_eV": -3.56, "conduction_offset_eV": 0.8, "work_of_separation_J_per_m2": 0.25, "shortest_distance_across_A": 2.76, "interface_dipole_eV": -0.26, "alignment": "straddling (type I), with the lower conduction edge in Na₃P and the higher valence edge in Na₃P"}, "standard_errors": {}, "definitions": {"valence_offset_eV": "The film's valence edge less the substrate's.", "conduction_offset_eV": "The film's conduction edge less the substrate's.", "work_of_separation_J_per_m2": "The energy to part the interface into two relaxed slabs, with the film still strained.", "shortest_distance_across_A": "The shortest distance between an atom of the substrate and one of the film.", "interface_dipole_eV": "How far joining raises the film's levels against the substrate's, from where a common vacuum level puts them."}, "search": ["the learned potential PET-MAD, with D3's dispersion, relaxed 32 placings, and has a work of separation of 0.30 J/m² for this one", "Na₃P ends, before relaxing and in one cell of its face, in Na, NaP at 1.5 Å, Na at 2.9 Å", "BN ends, before relaxing and in one cell of its face, in BN, BN at 3.2 Å"], "other_endings": [], "bonding": "shortest distance across 2.76 Å (N–Na, the film's atom first); contacts within 1.17 times their covalent radii and 0.7 Å of both atoms' shortest: N–Na 4.8 per nm² at 2.76 Å", "structure": {"cell_A": [[4.899, 0.0, 0.0], [-2.45, 4.243, 0.0], [0.0, 0.0, 57.6]], "symbols": "Na Na P Na Na Na P Na Na Na P Na Na Na P Na Na Na P Na Na Na P Na B N B N B N B N B N B N B N B N B N B N B N B N B N B N B N B N B N B N B N B N B N B N B N B N", "substrate_atoms": 24, "positions_from_the_learned_potential_A": [[2.45, 1.42, 6.91], [0.0, 0.0, 8.4], [-0.0, 2.83, 8.33], [2.44, 1.41, 9.84], [-0.01, 2.83, 11.23], [0.0, 0.0, 12.71], [2.45, 1.41, 12.71], [0.0, 2.83, 14.18], [2.45, 1.41, 15.6], [0.0, 0.0, 17.07], [0.0, 2.83, 17.07], [2.45, 1.41, 18.54], [0.0, 2.83, 19.97], [0.0, 0.0, 21.44], [2.45, 1.41, 21.44], [0.0, 2.83, 22.91], [2.45, 1.41, 24.34], [0.0, 0.0, 25.81], [0.0, 2.83, 25.81], [2.46, 1.42, 27.33], [0.01, 2.84, 28.71], [0.02, 0.01, 30.26], [2.46, 1.43, 30.23], [0.03, 2.85, 31.6], [3.72, 0.76, 50.69], [2.49, 0.05, 50.69], [2.47, 0.04, 47.4], [3.7, 0.74, 47.4], [3.7, 0.75, 44.12], [2.48, 0.04, 44.12], [2.48, 0.04, 40.92], [3.7, 0.75, 40.92], [3.71, 0.72, 37.64], [2.49, 0.02, 37.63], [2.48, 0.03, 34.37], [3.7, 0.73, 34.4], [1.27, 0.76, 50.69], [0.05, 0.05, 50.69], [0.02, 0.04, 47.4], [1.25, 0.74, 47.4], [1.25, 0.75, 44.12], [0.03, 0.04, 44.12], [0.03, 0.04, 40.92], [1.25, 0.75, 40.92], [1.26, 0.72, 37.64], [0.04, 0.02, 37.63], [0.03, 0.02, 34.41], [1.25, 0.73, 34.4], [2.49, 2.88, 50.69], [1.27, 2.17, 50.69], [1.25, 2.16, 47.4], [2.47, 2.86, 47.4], [2.48, 2.87, 44.12], [1.25, 2.16, 44.12], [1.25, 2.16, 40.92], [2.48, 2.87, 40.92], [2.49, 2.85, 37.64], [1.26, 2.14, 37.64], [1.26, 2.14, 34.37], [2.48, 2.85, 34.4], [0.05, 2.88, 50.69], [-1.18, 2.17, 50.69], [-1.2, 2.16, 47.4], [0.02, 2.86, 47.4], [0.03, 2.87, 44.12], [-1.2, 2.16, 44.12], [-1.2, 2.16, 40.92], [0.03, 2.87, 40.92], [0.04, 2.85, 37.64], [-1.19, 2.14, 37.63], [-1.2, 2.14, 34.37], [0.03, 2.85, 34.27]], "relaxed_positions_A": [[2.45, 1.42, 6.91], [0.0, 0.0, 8.4], [-0.0, 2.83, 8.33], [2.44, 1.41, 9.84], [-0.01, 2.83, 11.23], [0.0, 0.0, 12.71], [2.45, 1.41, 12.71], [0.0, 2.83, 14.18], [2.45, 1.41, 15.6], [0.0, 0.0, 17.07], [0.0, 2.83, 17.07], [2.45, 1.41, 18.54], [0.0, 2.83, 19.97], [0.0, 0.0, 21.44], [2.45, 1.41, 21.44], [0.0, 2.83, 22.91], [2.45, 1.41, 24.34], [0.0, 0.0, 25.81], [0.0, 2.83, 25.81], [2.46, 1.42, 27.31], [0.01, 2.83, 28.67], [0.01, 0.01, 30.17], [2.46, 1.42, 30.23], [0.01, 2.84, 31.54], [3.72, 0.74, 50.7], [2.5, 0.03, 50.69], [2.48, 0.02, 47.41], [3.7, 0.73, 47.41], [3.71, 0.73, 44.12], [2.48, 0.03, 44.12], [2.48, 0.03, 40.93], [3.71, 0.73, 40.93], [3.71, 0.73, 37.66], [2.49, 0.02, 37.66], [2.48, 0.02, 34.38], [3.7, 0.73, 34.41], [1.27, 0.74, 50.7], [0.05, 0.03, 50.69], [0.03, 0.02, 47.41], [1.25, 0.73, 47.41], [1.26, 0.73, 44.12], [0.03, 0.03, 44.12], [0.03, 0.03, 40.93], [1.26, 0.73, 40.93], [1.26, 0.73, 37.66], [0.04, 0.02, 37.66], [0.03, 0.02, 34.41], [1.25, 0.73, 34.41], [2.5, 2.86, 50.7], [1.27, 2.15, 50.69], [1.25, 2.14, 47.41], [2.48, 2.85, 47.41], [2.48, 2.85, 44.12], [1.26, 2.15, 44.12], [1.26, 2.15, 40.93], [2.48, 2.85, 40.93], [2.49, 2.85, 37.66], [1.26, 2.14, 37.66], [1.26, 2.14, 34.38], [2.48, 2.85, 34.41], [0.05, 2.86, 50.7], [-1.17, 2.15, 50.69], [-1.2, 2.14, 47.41], [0.03, 2.85, 47.41], [0.03, 2.85, 44.12], [-1.19, 2.15, 44.12], [-1.19, 2.15, 40.93], [0.03, 2.85, 40.93], [0.04, 2.85, 37.66], [-1.19, 2.14, 37.66], [-1.2, 2.14, 34.38], [0.03, 2.85, 34.31]], "largest_force_eV_per_A": 0.014}, "run_times": ["structure search with the learned potential PET-MAD and D3 (72 atoms): 175 s on 16 vCPUs (Intel Xeon).", "r²SCAN+rVV10 potentials and edges of a bulk crystal in our DFT code, 2 runs (4 to 8 atoms): 3 to 24 s each on 16 vCPUs (AMD EPYC, Intel Xeon).", "HSE06 band edges of a bulk crystal in our DFT code, 2 runs (4 to 8 atoms): 4 to 6 s each on 16 vCPUs (AMD EPYC).", "r²SCAN+rVV10 relaxation of a slab in our DFT code, 3 runs (24 to 72 atoms): 18 to 70 s each on 16 vCPUs (AMD EPYC, Intel Xeon).", "r²SCAN+rVV10 single point of a slab in our DFT code, 3 runs (24 to 72 atoms): 26 to 61 s each on 16 vCPUs (AMD EPYC, Intel Xeon)."]}